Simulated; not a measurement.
{"series": "Adsorption of CFx on Si(100)-(2×1), with one Cl on each dimer atom", "what_changes": "the number of F", "about": "These values are gathered from the members' own records, and the series may have further members that aren't given here. A pair of members is compared in the methods that have both. The methods disagree on it if two put it in opposite orders, each by more than any stated margin, and it's otherwise too close to tell if one is within that margin. Signs are counted likewise. A percentage is null where the mean size is within the margin. Agreement between methods doesn't show that they're right.", "quantities": [{"quantity": "adsorption energy, in eV", "methods_and_checks": ["Plane-wave PAW DFT, with one adsorbate in a periodic slab's cell. A learned potential proposed the poses, r²SCAN+rVV10 relaxed the best, and the other functionals took its lowest structure, which they relaxed again on metals and left as it was elsewhere, so another form may be lower in them. Each value is for the lowest structure found in which the adsorbate stays whole, counted from the clean slab and the free adsorbate, and is negative for binding. A member that reacted in every start, or in effect in its lowest structure, is missing. Reactions weren't searched for and no barrier was calculated, so a member with no remark on a lower product may be only metastable too. Members can also differ in their cell, as each one's coverage shows, and unlike surfaces in their slab's thickness and in how fully they're ended."], "members": [{"member": "CF", "note": "0.8 per nm²; C bonded to the surface's Si at 2.00 Å, reaching below the outermost atoms; the search also met a lower product of a reaction, at -3.32 eV in r²SCAN+rVV10; its class is unchecked against measurements; its own record has a doubt", "r²SCAN+rVV10": -1.02, "rev-vdW-DF2": -1.12, "RPBE-D3": -0.83, "HSE06-D3": -0.58}, {"member": "CF2", "note": "0.8 per nm²; no bond to the surface; the search also met a lower product of a reaction, at -2.28 eV in r²SCAN+rVV10; its class is unchecked against measurements", "r²SCAN+rVV10": -0.14, "rev-vdW-DF2": -0.11, "RPBE-D3": -0.08, "HSE06-D3": -0.11, "ωB97M-V": -0.12}, {"member": "CF3", "note": "0.8 per nm²; C bonded to the surface's Si at 1.96 Å, with 1 Si–Si and 1 Si–Cl bonds of the slab opened; its class is unchecked against measurements", "r²SCAN+rVV10": -0.37, "rev-vdW-DF2": -0.43, "RPBE-D3": -0.08, "HSE06-D3": -0.24, "ωB97M-V": -0.47}, {"member": "CF4", "note": "0.8 per nm²; no bond to the surface; its class is unchecked against measurements", "r²SCAN+rVV10": -0.16, "rev-vdW-DF2": -0.11, "RPBE-D3": -0.08, "HSE06-D3": -0.1, "ωB97M-V": -0.14}], "agreement": {"margin": 0.05, "all methods": {"on_each_member's_sign": {"agree": 4, "disagree": 0}, "on_each_pair's_order": {"agree": 3, "disagree": 0, "too_close_to_tell": 3}}, "rev-vdW-DF2 against r²SCAN+rVV10": {"on_each_member's_sign": {"agree": 4, "disagree": 0}, "on_each_pair's_order": {"agree": 5, "disagree": 0, "too_close_to_tell": 1}, "mean_difference": -0.02, "mean_absolute_difference_as_percent_of_the_mean_size": 14.2, "mean_absolute_difference_in_changes_between_members_as_percent_of_their_mean_size": 18.9}, "RPBE-D3 against r²SCAN+rVV10": {"on_each_member's_sign": {"agree": 4, "disagree": 0}, "on_each_pair's_order": {"agree": 3, "disagree": 0, "too_close_to_tell": 3}, "mean_difference": 0.155, "mean_absolute_difference_as_percent_of_the_mean_size": 36.7, "mean_absolute_difference_in_changes_between_members_as_percent_of_their_mean_size": 28.1}, "HSE06-D3 against r²SCAN+rVV10": {"on_each_member's_sign": {"agree": 4, "disagree": 0}, "on_each_pair's_order": {"agree": 5, "disagree": 0, "too_close_to_tell": 1}, "mean_difference": 0.165, "mean_absolute_difference_as_percent_of_the_mean_size": 39.1, "mean_absolute_difference_in_changes_between_members_as_percent_of_their_mean_size": 45.6}, "ωB97M-V against r²SCAN+rVV10": {"on_each_member's_sign": {"agree": 3, "disagree": 0}, "on_each_pair's_order": {"agree": 2, "disagree": 0, "too_close_to_tell": 1}, "mean_difference": -0.02, "mean_absolute_difference_as_percent_of_the_mean_size": 20.9, "mean_absolute_difference_in_changes_between_members_as_percent_of_their_mean_size": 52.2}}}]}